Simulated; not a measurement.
{"formula": "Fr3La(PO4)2", "space_group": "P-3m1", "property": "Bader charges", "method": {"name": "r²SCAN, with Bader's analysis of the density", "program": "our DFT code", "known_error": "In our tests on over 100 crystals, our DFT code's and VASP's mean charges of an element differed by 0.01 e in the median, and by about 0.3 e at most, in perchlorates, where our DFT code's match a calculation with all the electrons."}, "notes": ["A Bader charge is not an oxidation state: in a salt it's usually smaller, and in an alloy it also counts how the atoms share the space.", "Our own script averages the atoms' charges, and gives any maximum of the density on a bond between two like atoms of a non-metal or metalloid to those atoms.", "The values leave out spin–orbit coupling.", "The remaining notes are on the crystal's structure and ground state.", "Nearly all the compounds of Fr from which the hull is built are copies of like elements' compounds, so a missing competing phase is likelier than usual.", "The gap in r²SCAN is typically 20 to 30% too narrow, by our tests."], "structure": {"cell": {"a": 6.006, "c": 8.763}, "sites": [["Fr", "1a", 0, 0, 0], ["Fr", "2d", "1/3", "2/3", 0.2321], ["La", "1b", 0, 0, 0.5], ["P", "2d", "1/3", "2/3", 0.7142], ["O", "2d", "1/3", "2/3", 0.8882], ["O", "6i", 0.1927, 0.8073, 0.6536]], "relaxed_in": "r²SCAN", "starting_structure": "a guess, made by putting other elements into another crystal's structure, with its cell estimated from like compounds, by learned potentials and a fit to DFT's volumes"}, "values": {"mean_charges_e": {"Fr": 0.89, "La": 2.29, "P": 3.85, "O": -1.58}, "mean_basin_volumes_Å3": {"Fr": 37.1, "La": 19.1, "P": 2.8, "O": 17.2}}, "ground_state": {"method": "r²SCAN", "program": "our DFT code", "energy_above_hull_meV_per_atom": 0, "magnetic_order": "none"}, "run_times": {"this_property": ["Our DFT code, r²SCAN single point with Bader charges (14 atoms, 144 k-points): 16 s on 4 vCPUs (AMD EPYC)."]}}